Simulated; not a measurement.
{"series": "Paramagnetic pairs with a vacancy of P in zinc-blende InP, at the charge +1", "what_changes": "its partner (a small v is a vacancy)", "about": "These values are gathered from the members' own records, and the series may have further members that aren't given here. A pair of members is compared in the methods that have both. The methods disagree on it if two put it in opposite orders, each by more than any stated margin, and it's otherwise too close to tell if one is within that margin. Signs are counted likewise. A percentage is null where the mean size is within the margin. Agreement between methods doesn't show that they're right.", "quantities": [{"quantity": "the principal hyperfine coupling of ¹¹⁵In, for the shell and along the axis where it's largest in HSE06, in MHz", "methods_and_checks": ["These are calculated by DFT in VASP, in HSE06, a dielectric-dependent PBE0, r²SCAN and PBEsol, all at HSE06's static structure, with no spin–orbit coupling. Even in the hybrids, a small isotropic part can be off by tens of per cent or more for that reason, as each record's tests on radicals show. Each cell has one k-point. For the same spin density a coupling goes as 1/S. Against measured couplings, HSE06's median error in size was 7% for nuclei other than transition-metal guests' own, which passed our check, and 39% for those, which missed it: d³ and d⁵ ions were too small, and the d⁷ and d⁸ ions of Co, Ni and Cu too large."], "members": [{"member": "Be_In, S = 1/2", "note": "never the lowest charge", "HSE06": 966.0, "DD-PBE0": 880.0, "r²SCAN": 914.0, "PBEsol": 796.0}, {"member": "C_P, S = 1/2", "note": "never the lowest charge", "HSE06": 734.0, "DD-PBE0": 674.0, "r²SCAN": 708.0, "PBEsol": 617.0}, {"member": "Cd_In, S = 1/2", "note": "never the lowest charge", "HSE06": 944.0, "DD-PBE0": 861.0, "r²SCAN": 903.0, "PBEsol": 780.0}, {"member": "H_i, S = 1/2", "note": "never the lowest charge", "HSE06": 2907.0, "DD-PBE0": 2714.0, "r²SCAN": 2905.0, "PBEsol": 2492.0}, {"member": "Mg_In, S = 1/2", "note": "never the lowest charge", "HSE06": 309.0, "DD-PBE0": 295.0, "r²SCAN": 295.0, "PBEsol": 289.0}, {"member": "S_P, S = 1/2", "note": "never the lowest charge", "HSE06": 2045.0, "DD-PBE0": 1955.0, "r²SCAN": 2066.0, "PBEsol": 1843.0}, {"member": "Se_P, S = 1/2", "note": "never the lowest charge. In PBEsol this coupling differs between the one k-point and a mesh by 12% of the larger.", "HSE06": 1640.0, "DD-PBE0": 1587.0, "r²SCAN": 1666.0, "PBEsol": 1523.0}, {"member": "Si_In, S = 1/2", "note": "In PBEsol this coupling differs between the one k-point and a mesh by 14% of the larger.", "HSE06": 243.0, "DD-PBE0": 244.0, "r²SCAN": 263.0, "PBEsol": 241.0}, {"member": "Sn_In, S = 1/2", "note": "never the lowest charge", "HSE06": 952.0, "DD-PBE0": 885.0, "r²SCAN": 941.0, "PBEsol": 806.0}, {"member": "v_In, S = 1/2", "HSE06": -118.0, "DD-PBE0": -104.0, "r²SCAN": -104.0, "PBEsol": -78.1}], "agreement": {"margin": 1.0, "all methods": {"on_each_member's_sign": {"agree": 10, "disagree": 0}, "on_each_pair's_order": {"agree": 44, "disagree": 1}}, "DD-PBE0 against HSE06": {"on_each_member's_sign": {"agree": 10, "disagree": 0}, "on_each_pair's_order": {"agree": 44, "disagree": 1}, "mean_difference": -63.1, "mean_absolute_difference_as_percent_of_the_mean_size": 6.1, "mean_absolute_difference_in_changes_between_members_as_percent_of_their_mean_size": 6.3}, "r²SCAN against HSE06": {"on_each_member's_sign": {"agree": 10, "disagree": 0}, "on_each_pair's_order": {"agree": 44, "disagree": 1}, "mean_difference": -6.5, "mean_absolute_difference_as_percent_of_the_mean_size": 2.1, "mean_absolute_difference_in_changes_between_members_as_percent_of_their_mean_size": 3.1}, "PBEsol against HSE06": {"on_each_member's_sign": {"agree": 10, "disagree": 0}, "on_each_pair's_order": {"agree": 44, "disagree": 1}, "mean_difference": -131.0, "mean_absolute_difference_as_percent_of_the_mean_size": 12.8, "mean_absolute_difference_in_changes_between_members_as_percent_of_their_mean_size": 13.6}}}, {"quantity": "the principal hyperfine coupling of ³¹P, for the shell and along the axis where it's largest in HSE06, in MHz", "methods_and_checks": ["These are calculated by DFT in VASP, in HSE06, a dielectric-dependent PBE0, r²SCAN and PBEsol, all at HSE06's static structure, with no spin–orbit coupling. Even in the hybrids, a small isotropic part can be off by tens of per cent or more for that reason, as each record's tests on radicals show. Each cell has one k-point. For the same spin density a coupling goes as 1/S. Against measured couplings, HSE06's median error in size was 7% for nuclei other than transition-metal guests' own, which passed our check, and 39% for those, which missed it: d³ and d⁵ ions were too small, and the d⁷ and d⁸ ions of Co, Ni and Cu too large."], "members": [{"member": "Be_In, S = 1/2", "note": "never the lowest charge", "HSE06": 76.3, "DD-PBE0": 68.0, "r²SCAN": 82.2, "PBEsol": 60.2}, {"member": "C_P, S = 1/2", "note": "never the lowest charge", "HSE06": 56.9, "DD-PBE0": 51.0, "r²SCAN": 64.1, "PBEsol": 45.6}, {"member": "Cd_In, S = 1/2", "note": "never the lowest charge", "HSE06": 71.7, "DD-PBE0": 64.3, "r²SCAN": 78.5, "PBEsol": 57.2}, {"member": "H_i, S = 1/2", "note": "never the lowest charge", "HSE06": 171.0, "DD-PBE0": 163.0, "r²SCAN": 179.0, "PBEsol": 155.0}, {"member": "Mg_In, S = 1/2", "note": "never the lowest charge", "HSE06": 34.7, "DD-PBE0": 31.8, "r²SCAN": 41.1, "PBEsol": 29.7}, {"member": "S_P, S = 1/2", "note": "never the lowest charge", "HSE06": 179.0, "DD-PBE0": 172.0, "r²SCAN": 189.0, "PBEsol": 167.0}, {"member": "Se_P, S = 1/2", "note": "never the lowest charge", "HSE06": 175.0, "DD-PBE0": 170.0, "r²SCAN": 184.0, "PBEsol": 166.0}, {"member": "Si_In, S = 1/2", "HSE06": 103.0, "DD-PBE0": 102.0, "r²SCAN": 117.0, "PBEsol": 103.0}, {"member": "Sn_In, S = 1/2", "note": "never the lowest charge", "HSE06": 153.0, "DD-PBE0": 149.0, "r²SCAN": 161.0, "PBEsol": 147.0}, {"member": "v_In, S = 1/2", "HSE06": 756.0, "DD-PBE0": 657.0, "r²SCAN": 802.0, "PBEsol": 579.0}], "agreement": {"margin": 1.0, "all methods": {"on_each_member's_sign": {"agree": 10, "disagree": 0}, "on_each_pair's_order": {"agree": 44, "disagree": 0, "too_close_to_tell": 1}}, "DD-PBE0 against HSE06": {"on_each_member's_sign": {"agree": 10, "disagree": 0}, "on_each_pair's_order": {"agree": 45, "disagree": 0}, "mean_difference": -14.8, "mean_absolute_difference_as_percent_of_the_mean_size": 8.4, "mean_absolute_difference_in_changes_between_members_as_percent_of_their_mean_size": 11.6}, "r²SCAN against HSE06": {"on_each_member's_sign": {"agree": 10, "disagree": 0}, "on_each_pair's_order": {"agree": 45, "disagree": 0}, "mean_difference": 12.1, "mean_absolute_difference_as_percent_of_the_mean_size": 6.8, "mean_absolute_difference_in_changes_between_members_as_percent_of_their_mean_size": 5.3}, "PBEsol against HSE06": {"on_each_member's_sign": {"agree": 10, "disagree": 0}, "on_each_pair's_order": {"agree": 44, "disagree": 0, "too_close_to_tell": 1}, "mean_difference": -26.7, "mean_absolute_difference_as_percent_of_the_mean_size": 15.0, "mean_absolute_difference_in_changes_between_members_as_percent_of_their_mean_size": 21.2}}}]}